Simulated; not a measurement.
{"formula": "YOAt", "space_group": "P4/nmm", "property": "relaxed structure and formation energy", "method": {"name": "r²SCAN+rVV10", "program": "our DFT code", "known_error": "On layered crystals in our tests, it missed measured formation enthalpies by 0.08 eV per atom and volumes by 1.9% on average."}, "notes": ["A learned potential took the relaxation's first steps, and DFT finished it. No distortion of lower symmetry was looked for, except any that an order of spins or orbitals brings, so the crystal may be unstable against one.", "The values with spin–orbit coupling rest on a further run, with no atom moved. All the others leave it out. In our tests on six compounds, our DFT code and VASP differed by 0.01 eV per atom on average in the coupling's effect on the formation energy.", "The hull is built from a list of measured and predicted phases of these elements, in the same method. Most of those were relaxed by a learned potential and then loosely by DFT, which in a few left the potential's cell as it was.", "Nearly all the compounds of At from which the hull is built are copies of like elements' compounds, so a missing competing phase is likelier than usual.", "Spin–orbit coupling, left out unless a result names it, is strong in At. In our r²SCAN tests it raised four astatides' formation energies by 0.2 eV per At atom, lowered KAtF₄'s by as much, and narrowed the astatides' gaps by up to 0.9 eV.", "Astatine has no stable isotope, so this crystal is radioactive.", "The gap in r²SCAN+rVV10 is typically 20 to 30% too narrow, by our tests.", "With spin–orbit coupling a gap in r²SCAN+rVV10 is usually too narrow, so it needn't be nearer the real one than the gap without."], "structure": {"origin_choice": 2, "cell": {"a": 3.963, "c": 9.478}, "sites": [["Y", "2c", 0.25, 0.25, 0.1122], ["O", "2a", 0.75, 0.25, 0], ["At", "2c", 0.25, 0.25, 0.6761]], "relaxed_in": "r²SCAN+rVV10", "before_relaxation": {"source": "a guess, made by putting other elements into another crystal's structure, with its cell estimated from like compounds, by learned potentials and a fit to DFT's volumes", "space_group": "P4/nmm", "origin_choice": 2, "cell": {"a": 3.997, "c": 9.721}, "sites": [["Y", "2c", 0.25, 0.25, 0.1091], ["O", "2a", 0.75, 0.25, 0], ["At", "2c", 0.25, 0.25, 0.6743]]}}, "values": {"formation_energy_eV_per_atom": -2.908, "energy_above_hull_meV_per_atom": 0, "band_gap_eV": 3.13, "gap_is_direct": false, "least_direct_gap_eV": 3.53, "density_g_per_cm3": 7.02, "volume_Å3_per_atom": 24.82, "magnetic_order": "none", "formation_energy_with_spin_orbit_eV_per_atom": -2.836, "band_gap_with_spin_orbit_eV": 2.44, "least_direct_gap_with_spin_orbit_eV": 2.67, "dimensions_of_bonding": 2, "is_polar": false, "nearest_neighbours_Å": {"Y–O": 2.25, "Y–At": 3.45}, "neighbours": {"Y": "4 O at 2.25 Å and 4 At at 3.45 Å [YO₄At₄ square antiprism; 1 more At at 4.13 Å]", "O": "4 Y at 2.25 Å", "At": "4 Y at 3.45 Å"}, "shortest_distances_of_other_pairs_Å": {"Y–Y": 3.52}, "lowest_mixture_of_other_formulas": [{"formula": "Y3O4At", "space_group": "Cmcm", "share_of_atoms": 0.667, "formation_energy_eV_per_atom": -3.507, "structure_is_by_analogy": true}, {"formula": "YAt3", "space_group": "R-3", "share_of_atoms": 0.333, "formation_energy_eV_per_atom": -1.338, "structure_is_by_analogy": true}], "energy_above_that_mixture_meV_per_atom": -125}, "notes_on_the_results": {"notes": ["Through its 4 O, Y shares edges with 4 Y, and corners with 4 Y (Y–O–Y 124°). That count leaves out At.", "The strongest bonds, judged by their lengths, form layers, and the shortest contact between those is At–At at 4.36 Å.", "The formation energy is relative to hcp Y (ferromagnetic in r²SCAN+rVV10, unlike the real metal; the moments lower that metal by about 40 meV per Y atom), O₂ molecules and solid At₂ (a calculated form, as the solid has never been made).", "Another structure of this formula, one built by analogy with a form of ScOI, in space group C2/m, lies 23 meV per atom above the crystal.", "The relaxed crystal is itself among the listed phases, one built by analogy with a form of YOI.", "No moments survive from a start with parallel spins.", "The band gap is indirect, from a point near k = (0.38, 0, 0) to M. The least direct gap lies at Γ. Here k is in the reciprocal axes of the conventional cell."]}, "run_times": {"relaxation_and_ground_state": ["The learned potential PET-MAD, first guess at the structure, which DFT may not use (6 atoms): 10 s on 4 vCPUs (AMD EPYC).", "Our DFT code, r²SCAN+rVV10 single point, 2 runs (6 atoms): 8 s (75 k-points) and 29 s (64 k-points, spin-polarised) on 4 vCPUs (Intel Xeon).", "Our DFT code, r²SCAN+rVV10 relaxation, 2 runs (6 atoms): 26 s (256 k-points, 2 steps) and 2.2 min (64 k-points, 17 steps) on 4 vCPUs (Intel Xeon).", "Our DFT code, r²SCAN+rVV10 single point with band energies, 2 runs (6 atoms, 64 k-points): 9 s (bands at 13 k-points) and 12 s (bands at 63 k-points) on 4 vCPUs (Intel Xeon).", "Our DFT code, r²SCAN+rVV10+SOC single point with band energies (6 atoms, 75 k-points, bands at 13 k-points): 46 s on 4 vCPUs (Intel Xeon).", "Our DFT code, r²SCAN+rVV10+SOC single point with band energies (6 atoms, 75 k-points, with a search for the band edges over many further k-points): 55 s on 16 vCPUs (AMD EPYC).", "Together these used 33 vCPU-minutes."]}}